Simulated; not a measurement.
{"formula": "CaNiGe3", "space_group": "Cmmm", "property": "orbital make-up of the electronic states", "method": {"name": "r²SCAN, with Löwdin's projections of the states", "program": "our DFT code", "known_error": "In our tests on 61 crystals, our DFT code and VASP agreed within 0.05 eV on a centre and 1 point on a share nine times in ten, but another choice of orbitals often changes a share by 10 to 60% of itself, and typically moves a centre by 0.1 eV, or by 0.3 for an early metal's d and 0.7 for a metal's p."}, "notes": ["Our DFT code projects the states on free atoms' orbitals, made orthogonal by Löwdin's method, and our own script averages over energy, so counts and shares are approximate.", "A shell's centre is the mean energy of the middle 80% of its filled states, over all its element's atoms, and its marks are the means around their 10% and 90% points. Its count includes its share of the bonds, so a formally empty shell has one too.", "Energies are from the Fermi level, and states are counted down to −12 eV, or −17 for Ge 4s and Ge 4p. A shell may have gaps between its marks, so its centre is a mean and needn't be a level. Weight in a distant band can pull a mark far out, and the centre too.", "Densities of states are of both spins, and are converged to about 5%, except beside narrow peaks and in dips. Those at the Fermi level are averaged over about 0.1 eV, so beside a steep edge they take in its tail.", "The rest of the states lies in shells that aren't named, such as most elements' outer s, or in no orbital, as between the atoms. Most metals' empty p shells aren't projected on, so their neighbours' counts and shares take in part of that weight.", "The empty d shell of Ca is projected on for the shares, and not for the counts.", "The d shell of Ca is wide enough to take in part of the neighbours' states, so its weight at the Fermi level can be too high."], "structure": {"cell": {"a": 4.066, "b": 21.786, "c": 4.156}, "sites": [["Ca", "4i", 0, 0.168, 0], ["Ni", "4j", 0, 0.3911, 0.5], ["Ge", "4i", 0, 0.4434, 0], ["Ge", "4j", 0, 0.0566, 0.5], ["Ge", "4j", 0, 0.2841, 0.5]], "relaxed_in": "r²SCAN", "starting_structure": "a guess, made by putting other elements into a structure that a learned potential had relaxed, and scaling its cell"}, "values": {"filled_shells": {"Ni 3d": {"electrons_per_atom": 8.9, "centre_eV": -2.28, "lower_mark_eV": -3.6, "upper_mark_eV": -1.0}, "Ge 4s": {"electrons_per_atom": 1.5, "centre_eV": -8.76, "lower_mark_eV": -11.3, "upper_mark_eV": -4.1}, "Ge 4p": {"electrons_per_atom": 3.0, "centre_eV": -3.28, "lower_mark_eV": -8.0, "upper_mark_eV": -0.8}}, "states_at_the_fermi_level_per_eV_per_atom": 0.32, "mean_states_per_eV_per_atom_in_ranges_from_the_fermi_level": {"−1.5 to 0 eV": 0.55, "−0.3 to 0 eV": 0.36, "0 to 0.3 eV": 0.27, "0 to 1.5 eV": 0.27}, "shares_at_the_fermi_level_percent": {"Ge 4p": 49, "Ni 3d": 25, "Ca 3d": 17, "Ge 4s": 5, "the rest": 4}, "states_at_the_fermi_level_per_eV_per_atom_of_its_element": {"Ca 3d": 0.27, "Ni 3d": 0.4, "Ge 4s": 0.027, "Ge 4p": 0.26}}, "ground_state": {"method": "r²SCAN", "program": "our DFT code", "energy_above_hull_meV_per_atom": 0, "magnetic_order": "none"}, "notes_on_the_results": {"notes": ["Within 1.5 eV of the Fermi level the density of states, per eV and atom and averaged over about 0.1 eV, is highest (0.94) at the lower end of that range. Within 1.5 eV of the Fermi level it is lowest (0.23) at +0.80 eV."]}, "run_times": {"this_property": ["Our DFT code, r²SCAN single point with density of states, 2 runs (10 atoms, 9×9×9 k-mesh, 4,624-point k-mesh for the density of states): 47 to 49 s each on 16 vCPUs (AMD EPYC).", "Of these, the runs added for the analysis of the shells (methods run: r²SCAN) used 13 vCPU-minutes.", "Of these, the runs added for the analysis of the Fermi level (methods run: r²SCAN) used 13 vCPU-minutes.", "A calculation may also rest on runs that weren't added for it."]}}